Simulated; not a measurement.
{"formula": "Ca5SbP2", "space_group": "I4/mcm", "property": "orbital make-up of the electronic states", "method": {"name": "r²SCAN+rVV10, with Löwdin's projections of the states", "program": "our DFT code", "known_error": "In our tests on 61 crystals, our DFT code and VASP agreed within 0.05 eV on a centre and 1 point on a share nine times in ten, but another choice of orbitals often changes a share by 10 to 60% of itself, and typically moves a centre by 0.1 eV, or by 0.3 for an early metal's d and 0.7 for a metal's p."}, "notes": ["Our DFT code projects the states on free atoms' orbitals, made orthogonal by Löwdin's method, and our own script averages over energy, so counts and shares are approximate.", "A shell's centre is the mean energy of the middle 80% of its filled states, over all its element's atoms, and its marks are the means around their 10% and 90% points. Its count includes its share of the bonds, so a formally empty shell has one too.", "Energies are from the valence-band top, and states are counted down to −17 eV. A shell may have gaps between its marks, so its centre is a mean and needn't be a level. Weight in a distant band can pull a mark far out, and the centre too.", "The shares of the highest filled and the lowest empty state are means over any states that are degenerate with them. Those within 0.3 eV can differ, since a flatter band nearby can outweigh that state.", "The rest of the states lies in shells that aren't named, such as most elements' outer s, or in no orbital, as between the atoms. At the lowest empty state it is so large that the named shells are a poor description. Most metals' empty p shells aren't projected on, so their neighbours' counts and shares take in part of that weight.", "The empty d shell of Ca is projected on for the shares, and not for the counts.", "The d shell of Ca is wide enough to take in part of the neighbours' states, so its weight in the filled states can be too high.", "These states are calculated without spin–orbit coupling, which would split Sb 5p.", "The remaining notes are on the crystal's structure and ground state.", "r²SCAN+rVV10 can choose the wrong magnetic order, or give one to a crystal that really has none."], "values": {"filled_shells": {"Sb 5s": {"electrons_per_atom": 1.8, "centre_eV": -8.91, "lower_mark_eV": -9.0, "upper_mark_eV": -8.1}, "Sb 5p": {"electrons_per_atom": 4.9, "centre_eV": -2.03, "lower_mark_eV": -3.2, "upper_mark_eV": -1.3}, "P 3p": {"electrons_per_atom": 5.0, "centre_eV": -2.11, "lower_mark_eV": -3.3, "upper_mark_eV": -1.1}}, "shares_within_0.3_eV_of_the_valence_band_top_percent": {"Ca 3d": 44, "P 3p": 15, "Sb 5p": 8, "the rest": 33}, "shares_within_0.3_eV_of_the_conduction_band_bottom_percent": {"Ca 3d": 56, "P 3p": 4, "Sb 5p": 2, "Sb 5s": 1, "the rest": 37}, "shares_of_the_highest_filled_state_percent": {"Ca 3d": 47, "P 3p": 17, "Sb 5p": 5, "the rest": 31}, "shares_of_the_lowest_empty_state_percent": {"Ca 3d": 50, "P 3p": 2, "Sb 5s": 2, "Sb 5p": 1, "the rest": 45}}, "structure": {"cell": {"a": 7.919, "c": 13.588}, "sites": [["Ca", "4c", 0, 0, 0], ["Ca", "16l", 0.1508, 0.6508, 0.1322], ["Sb", "4a", 0, 0, 0.25], ["P", "8h", 0.3423, 0.8423, 0]], "relaxed_in": "r²SCAN+rVV10", "starting_structure": "a guess, made by putting other elements into another crystal's structure, and relaxing or resizing it with learned potentials"}, "ground_state": {"method": "r²SCAN+rVV10", "program": "our DFT code", "energy_above_hull_meV_per_atom": 0, "magnetic_order": "antiferromagnetic"}, "notes_on_the_results": {"notes": ["The remaining notes are on the crystal's structure and ground state.", "Each spin is spread over several atoms or lies between them. The spin density's absolute value adds up to 0.90 μB per formula unit, and the moments within atomic spheres, without their signs, to 0.17. The state that counts as parallel spins has a net moment of 1.00 μB per formula unit."]}, "run_times": {"this_property": ["Our DFT code, r²SCAN+rVV10 single point with density of states, 2 runs (32 atoms, 48 k-points, 245-point k-mesh for the density of states, spin-polarised): 4.6 to 5.2 min each on 16 vCPUs (Intel Xeon).", "Of these, the runs added for the analysis of the shells (methods run: r²SCAN+rVV10) used 74 vCPU-minutes.", "Of these, the runs added for the analysis of the band edges (methods run: r²SCAN+rVV10) used 84 vCPU-minutes.", "A calculation may also rest on runs that weren't added for it."]}}